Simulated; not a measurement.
{"reaction": "RhCp(CO) + GeH4 → RhH(GeH3)Cp(CO)", "what": "Oxidative addition in the gas: the metal inserts into the Ge–H bond of GeH4.", "abbreviations": {"Cp": "cyclopentadienyl, C5H5"}, "about": "One reaction of two uncharged molecules in the gas. The first is a precursor for atomic layer or chemical vapour deposition, a fragment of one or the product of its earlier exchanges, and the other a co-reactant, etchant, by-product or radical that it may meet. Such reactions run where doses overlap, and are only analogues of those on a surface. The reaction was listed by rule, so the same pair may react faster in another way, and its molecules may never have been made. Each is taken as a monomer, though some, such as BH3 and many of Al's, dimerise. Formulas show which atoms are joined, and no multiple bonds.", "method": {"program": "PySCF 2.15.1, in Gaussian basis sets with density fitting. Elements beyond Kr have scalar-relativistic core potentials, and lighter ones no relativity.", "search": "The learned potential OrbMol-v2 searched each molecule's shapes, conformers and spins. It sought the path from random guesses with the bonds half made, and by drawing the free molecules together, and followed each saddle down on both sides. Isomers of one complex are taken to interconvert freely.", "structures": "The lowest few forms of each molecule and the lowest path's saddles were relaxed in ωB97X-D3(BJ), in def2-TZVP with def2-SVP on C and H. So were that path's intermediates, and the reactants' complex and the deepest one where the potential binds them by over 34 kJ/mol, in one whole spin. That functional also gave the harmonic vibrations (by finite differences), the dipoles, the Mayer bond orders and the Hirshfeld charges, whose free atoms are spherical, spin-restricted Hartree–Fock ones.", "energies": "Single points on those structures in def2-TZVPD, with no counterpoise correction. ωB97M-V is the main method, and each molecule has the spin that is lowest in it. Open shells are unrestricted, and so is a singlet saddle, pair's complex or molecule with a partly filled d shell, where ωB97X-D3(BJ) finds that lower. Those states were tested for stability only in that functional, from which the others start. The d⁰ molecules of Cr, Ru and Os were tested too, unless a doubt says otherwise, but are taken as open shells only where all four functionals prefer that by 8 kJ/mol or more, since exact exchange favours it. Other singlet molecules are restricted and untested. r²SCAN has no exact exchange, and usually puts barriers too low. Spin–orbit coupling is left out, but for the levels of free O, OH and halogen atoms, which are from separate first-order PBE0 runs in our DFT code.", "CCSD(T)": "On restricted Hartree–Fock orbitals with a frozen core, in def2-TZVPP, plus MP2's change on going to def2-QZVPP. It isn't extrapolated to a complete basis. Transition metals' outer s and p shells, and the d shells of Ga to Br and In to I, are correlated in these valence bases with no counterpoise correction, which overbinds their saddles and complexes (by up to 26 kJ/mol, or 39%, in a few tests in MP2).", "thermal_terms": "Ideal gases at 1 bar, of rigid rotors with unscaled harmonic vibrations, each in one conformer. The entropy of modes under about 100 cm⁻¹ is damped by Grimme's formula. All the methods share these terms.", "rates": "Transition-state theory from the free reactants over each saddle, with Eckart's tunnelling. That is in series with their meeting, as hard spheres 5 Å across, and with the products' parting, by detailed balance with such a meeting (or for a single product, with its falling apart at kT/h). They're forward rates, in the limit of high pressure, with any complex in a steady state. An error of 10 kJ/mol changes one eightfold at 300 °C. The shared entropies' error can be tenfold too, and isn't in the spread."}, "known_errors": ["Against measurements on small molecules, ωB97M-V missed three of our five marks. Its reaction enthalpies are off by 7 kJ/mol on average (8%) in 27 cases with no transition metal, which passed, and by 20 (24%) in 14 with one, which missed. Its 16 rates of abstraction are off threefold on average, which passed. Its 12 other rates are off twentyfold, and their changes between like cases by 106%, which missed. The worst are its only two of transition metals: Ti(NMe2)4 with NH3 is ten million times too slow, for no known reason, and Fe(CO)4 with H2, which changes spin, 20,000 times too fast. Its 20 activation energies are off by 7 kJ/mol (42%), which missed. In that order CCSD(T), which lacks that Ti case, is off by 6%, 16%, elevenfold, eightfold and 21%. Four more cases have no calculated rate. Nearly all the rates are of silanes and germanes, and none is of Mo, W, Ru, Rh or Ir, nor of an exchange between centres, a silylation, an addition to an oxo or a transfer of O.", "In 47 random cases with a rate, most of them small, a separate search from other random starts gave one over ten times higher in 1 (2%), by 300,000 times, and over ten times lower in 2.", "DFT refines only the potential's lowest saddle for a stage, unless that fails. "], "molecules": {"RhCp(CO)": {"spin": "singlet", "other_spins_over_it_kJ_mol": {"triplet": {"ωB97M-V": 2.1, "PW6B95-D3(BJ)": 2.7, "PBE0-D3(BJ)": -0.2, "r²SCAN-D4": -1.4}}, "charges_e": ["Rh +0.22"], "dipole_D": 2.07, "symmetry_number": 1}, "GeH4": {"spin": "singlet", "reacting_bonds": ["Ge–H 1.53 Å, order 0.96"], "charges_e": ["Ge +0.24"], "dipole_D": 0.0, "symmetry_number": 12}, "RhH(GeH3)Cp(CO)": {"spin": "singlet", "reacting_bonds": ["Rh–Ge 2.39 Å, order 0.85", "Rh–H 1.55 Å, order 0.82"], "charges_e": ["Rh +0.24"], "dipole_D": 2.96, "symmetry_number": 1}}, "the_parted_bond_in_the_product": "Ge–H 2.47 Å, order 0.07", "reaction_enthalpy_at_298_K_kJ_mol": {"ωB97M-V": -201.0, "PW6B95-D3(BJ)": -194.7, "PBE0-D3(BJ)": -209.9, "r²SCAN-D4": -221.1, "CCSD(T)": -217.0, "range": "26.4 kJ/mol, 13% of their mean size", "signs": "agree"}, "of_which_zero_point_kJ_mol": 11.4, "reaction_entropy_at_298_K_J_mol_K": -150.3, "ωB97M-V_reaction_free_energy_at_1_bar_kJ_mol": {"100 °C": -144.5, "200 °C": -129.0, "300 °C": -113.5, "400 °C": -98.2}, "paths": [{"whole_spin": "singlet", "tries": 72, "path": "The lowest found. A lower one may exist.", "stages": [{"no_barrier": "On the potential the free reactants can fall together into the product with no barrier. ωB97X-D3(BJ) single points at 26 places on that approach, from +5 to -231 kJ/mol over those molecules in their lowest spins, show none over 4 kJ/mol, though one between two of them wouldn't show, and that functional and basis tend to bind more than ωB97M-V does."}]}], "rates": {"no_saddle": "The methods enter only by the reaction's free energy, so their agreement says nothing of the rate's error.", "°C": [100, 200, 300, 400], "log10_rate_constant_cm3_per_molecule_and_s": {"hard spheres": [-9.5, -9.5, -9.4, -9.4]}, "ωB97M-V_log10_chance_per_collision": [0.0, 0.0, 0.0, 0.0], "ωB97M-V_limited_at_300_°C_by": "the reactants' meeting, so this is only a ceiling, and the need to line up can make the real rate far lower"}, "doubts": ["A single product has to lose its energy in collisions, so at a reactor's low pressure the rate can be far lower, or the product may fall apart in another way."], "run_times": ["search over shapes, conformers and spins, with the learned potential OrbMol-v2, 3 runs (5 to 18 atoms): 10 to 168 s each on 4 vCPUs (AMD EPYC, Intel Xeon).", "ωB97X-D3(BJ) relaxations and vibrations, and single points in four functionals, in PySCF, 2 runs (13 to 18 atoms): 1,714 to 1,894 s each on 8 vCPUs (AMD EPYC).", "ωB97X-D3(BJ) relaxations and vibrations, and single points in four functionals, in PySCF (5 atoms): 24 s on 4 vCPUs (AMD EPYC).", "search for a reaction's path, with the learned potential OrbMol-v2 (18 atoms): 490 s on 16 vCPUs (AMD EPYC).", "ωB97X-D3(BJ) single points along a path, in PySCF (18 atoms): 1,391 s on 8 vCPUs (Intel Xeon).", "CCSD(T) in a triple-zeta basis, and MP2 in that and a quadruple-zeta one, in PySCF (13 atoms): 2,704 s on 16 vCPUs (Intel Xeon).", "CCSD(T) in a triple-zeta basis, and MP2 in that and a quadruple-zeta one, in PySCF (5 atoms): 44 s on 4 vCPUs (AMD EPYC).", "CCSD(T) in a triple-zeta basis, and MP2 in that and a quadruple-zeta one, in PySCF (18 atoms): 14,807 s on 32 vCPUs (AMD EPYC)."]}